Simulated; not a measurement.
{"property": "nucleation of a metal on a surface: a small cluster, flat against heaped", "metal": "Ti", "atoms": 3, "substrate": "bare β-Mo₂N(001)", "series": ["Ti clusters on bare β-Mo₂N(001), by the number of atoms", "Clusters of 3 atoms on bare β-Mo₂N(001), by the metal", "Clusters of 3 Ti atoms, by the substrate"], "slab": "The slab was cut from the bulk crystal, with 4 atomic layers. The lowest 2 are held at the bulk's places. Its cell has 96 atoms. In r²SCAN+rVV10 this slab is slightly lower with weak magnetic moments, which may be an artefact of the functional.", "method": "Plane-wave PAW DFT, with a dipole correction, a 3×3 k-mesh and 0.15 eV of Gaussian smearing, from which the energies are extrapolated to none. PBEsol (cutoff 510 eV) chose the structures. r²SCAN+rVV10 (510 eV) and RPBE (510 eV) relaxed those again wherever they give a value, with no wider search. All are on r²SCAN+rVV10's lattice. In the DFT code each final energy had a search for lower electronic states with collinear spins, which doesn't try every magnetic order. There is no spin–orbit, zero-point or thermal term, and no vibrations were calculated. The free atom is in each method's lowest state, which needn't be the real atom's.", "search": "The learned potentials PET-MAD-S v1.6.0 and PET-OMat-S v1.0.0 (with D3) and a third one relaxed 370 random, grown and altered starts, and any that split or came within 4.3 Å of its periodic image was dropped. PBEsol at 450 eV on a 2×2 k-mesh shifted off Γ began to relax 11 of their low structures, and went on with 6, of which 1 had the full settings. A potential also chose some of the relaxations' steps, but every structure here ends on DFT's own forces (at most 0.06 eV/Å, or 0.08 in the other relaxed methods). In r²SCAN+rVV10 and RPBE the lone adatom is a lower one, at another site or spin than the one that is printed, from a separate search for its diffusion in the same cell. The clusters had no such search, so that is left out of the agreement on the binding's sign.", "definitions": "A cluster is heaped if an atom sits on top of others, or stands over 1.2 Å above one and clearly further from the slab, so an upright one counts. Any other is called flat, and can be tilted, puckered or even three-dimensional. Either may be a saddle. One under which a bond of the slab has parted counts apart, as reacted. Reactions, alloying and defects weren't searched for. But for their difference, the energies are of the lower of flat and heaped, and a positive binding is a gain.", "known_errors": "This method missed our own marks against measurements. In r²SCAN+rVV10, dimers' binding on metals had a median error of 47% (0.09 eV; always guessing the measured median gives 34%), too strong in 6 of 14, with the right sign in 10 of 11 changes over 0.1 eV. Lone atoms' binding, nearly all on metals, had a median error of 26% (0.53 eV; always guessing the measured median gives 15%), too strong in 21 of 26, with the right sign in 48 of 62 changes over 0.1 eV. Whether the flat cluster of six is the lower gave the observed wetting in 50 of 59 pairs, and wrongly said 'wets' in 9 and 'does not wet' in 0, while guessing that metals alone are wetted gets 50. No nitride, silica or passivated face was among these. A search of twice the effort from another seed, on 25 random pairs of this sort, ended over 0.1 eV lower for 8 of 129 structures and as much higher for 1 (by at most 1.2 eV, or 11% of that one's binding against free atoms). It found 6 forms that the first hadn't, and missed 3. With a denser mesh (and a metal one layer thicker) or a wider sheet, the binding per atom of 12 clusters of four against free atoms moved by at most 0.09 eV (2%). Heaped less flat moved by at most 0.11 eV (10% of its mean size), but for one case whose new search missed the lowest heap, by 2.0 eV.", "doubts": ["Some of these results are doubtful; see the notes after them."], "energies_eV": {"binding per atom, against lone adatoms": {"PBEsol": 0.36, "r²SCAN+rVV10": 0.39, "RPBE": 0.42}, "binding of the last atom, against a lone adatom": {"PBEsol": 0.66, "r²SCAN+rVV10": 0.77, "RPBE": 0.82}, "energy per atom over the bulk metal": {"PBEsol": 0.33, "r²SCAN+rVV10": 0.26, "RPBE": 0.5}, "binding per atom, against free atoms": {"PBEsol": 5.5, "r²SCAN+rVV10": 4.62, "RPBE": 4.31}}, "forms_not_found": {"heaped": "Of the heaped structures that PBEsol followed, 1 became flat."}, "structures_in_PBEsol": {"surface_cell_ang": [[12.01, 0.0], [0.0, 12.01]], "flat": {"shape": "planar", "raised_atoms": 0, "distances_between_neighbours_ang": [2.72, 2.72, 3.02], "each_atom's_nearest_in_the_slab_ang": ["Mo 2.61, Mo 2.66, Mo 2.66, Mo 2.88", "N 1.95", "N 1.95"], "heights_over_the_clean_slab's_highest_atom_but_H_ang": [1.38, 1.61, 1.61], "largest_move_of_a_slab_atom_but_H_ang": 0.23, "bader_charge_e": 2.0, "atoms'_Hirshfeld_moments_muB": [0.0, 0.0, 0.0], "moment_of_the_cell_muB": 0.0, "work_function_eV": 3.54, "binding_within_the_cluster_lifted_off_and_frozen_eV": 5.03, "binding_of_that_frozen_cluster_to_the_slab_eV": 11.46, "distance_to_its_periodic_image_ang": 9.4, "atoms_from_its_middle_ang": ["Ti -1.06 -1.06 -0.15", "Ti 1.60 -0.54 0.08", "Ti -0.54 1.60 0.08"], "nearest_slab_atoms_ang": ["N 2.14 -1.02 -1.73", "N -1.03 2.14 -1.73", "Mo 0.56 0.56 -1.89", "Mo -2.47 -2.47 -1.84", "Mo 0.49 -2.50 -1.77", "Mo -2.50 0.49 -1.77", "Mo 3.60 0.62 -1.79", "Mo 0.62 3.60 -1.79", "N -0.97 -4.04 -1.54", "N -4.04 -0.97 -1.54"]}}, "lone_adatom": {"binding_against_the_free_atom_eV": {"PBEsol": 5.14, "r²SCAN+rVV10": 4.23, "RPBE": 3.89}, "in_PBEsol": {"each_atom's_nearest_in_the_slab_ang": ["Mo 2.55, Mo 2.55, Mo 2.56, Mo 2.56"], "heights_over_the_clean_slab's_highest_atom_but_H_ang": [1.13], "largest_move_of_a_slab_atom_but_H_ang": 0.09, "bader_charge_e": 0.67, "atoms'_Hirshfeld_moments_muB": [0.0], "moment_of_the_cell_muB": 0.0, "work_function_eV": 3.75}}, "free_atom's_unpaired_electrons": {"PBEsol": 4.0, "r²SCAN+rVV10": 4.0, "RPBE": 3.7}, "bulk_metal_cohesive_energy_eV": {"PBEsol": 5.82, "r²SCAN+rVV10": 4.88, "RPBE": 4.81}, "clean_slab_in_PBEsol": {"work_function_eV": 3.91}, "other_runs": "Those of the lone adatom, the clean slab and the other references are in this pair's record of two atoms, and each smaller cluster's in its own.", "notes_on_the_results": {"doubts": ["With 2 Ti a reacted structure lies lower in PBEsol, so the intact ones that the energies use are only metastable.", "The clean slab is magnetic in r²SCAN+rVV10, which may be an artefact, and the energies there include whatever of that magnetism the metal quenches."]}, "run_times": ["relaxations with a learned potential, and not DFT, 3 runs (99 atoms): 1 to 9 s each on one shared H100.", "search for a cluster's structures on the learned potential PET-MAD-S v1.6.0 (99 atoms): 286 s on 8 vCPUs (Intel Xeon).", "search for a cluster's structures on the learned potential PET-OMat-S v1.0.0 (99 atoms): 448 s on 8 vCPUs (AMD EPYC).", "PBEsol points of a first look at a cluster, in the DFT code, 3 runs (99 atoms): 142 to 240 s each on 16 vCPUs (AMD EPYC, Intel Xeon).", "PBEsol points of a first look at a cluster (first steps chosen on PET-MAD-S v1.6.0, corrected to them), in the DFT code, 3 runs (99 atoms): 196 to 456 s each on 16 vCPUs (AMD EPYC, Intel Xeon).", "PBEsol points of a first look at a cluster (first steps chosen on PET-OMat-S v1.0.0, corrected to them), in the DFT code, 5 runs (99 atoms): 195 to 400 s each on 16 vCPUs (AMD EPYC, Intel Xeon, Intel Xeon 6975P-C).", "PBEsol points that relax a cluster (first steps chosen on PET-OMat-S v1.0.0, corrected to them), in the DFT code, 3 runs (99 atoms): 211 to 636 s each on 8 vCPUs (Intel Xeon).", "PBEsol points that relax a cluster (first steps chosen on PET-MAD-S v1.6.0, corrected to them), in the DFT code (99 atoms): 442 s on 8 vCPUs (AMD EPYC 9755).", "PBEsol points that relax a cluster, in the DFT code (99 atoms): 386 s on 8 vCPUs (Intel Xeon).", "PBEsol points that relax a cluster (first steps chosen on PET-OMat-S v1.0.0, corrected to them), in the DFT code (99 atoms): 3,649 s on 16 vCPUs (Intel Xeon).", "PBEsol points that relax a cluster, with the search for lower states (first steps chosen on PET-OMat-S v1.0.0, corrected to them), in the DFT code (99 atoms): 729 s on 32 vCPUs (AMD EPYC).", "r²SCAN+rVV10 points that relax a cluster, with the search for lower states (first steps chosen on PET-OMat-S v1.0.0, corrected to them), in the DFT code (99 atoms): 3,409 s on 32 vCPUs (AMD EPYC).", "RPBE points that relax a cluster, with the search for lower states (first steps chosen on PET-OMat-S v1.0.0, corrected to them), in the DFT code (99 atoms): 2,036 s on 32 vCPUs (AMD EPYC).", "PBEsol single points of a cluster lifted off its slab, with the search for lower states, in the DFT code (3 atoms): 94 s on 8 vCPUs (AMD EPYC 9755)."]}